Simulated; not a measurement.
{"formula": "YMnGa6", "space_group": "P4/mmm", "property": "altermagnetism and spin splitting", "method": {"name": "r²SCAN", "program": "dft", "known_error": "Its classing of a given order agreed with a second analysis for all 137 antiferromagnets in our tests, so it is as sure as the calculated order and structure."}, "notes": ["The remaining notes are on the crystal's structure and ground state.", "r²SCAN can give a metal moments that are too large, or that the real one lacks, and can choose the wrong order."], "values": {"is_altermagnet": false, "largest_spin_moment_within_a_sphere_μB": 3.2}, "structure": {"cell": {"a": 4.028, "c": 8.9}, "sites": [["Y", "1a", 0, 0, 0], ["Mn", "1b", 0, 0, 0.5], ["Ga", "2h", 0.5, 0.5, 0.136], ["Ga", "4i", 0, 0.5, 0.3183]], "relaxed_in": "r²SCAN", "starting_structure": "a guess, made by putting other elements into a known structure and scaling its cell"}, "ground_state": {"method": "r²SCAN", "program": "dft", "energy_above_hull_meV_per_atom": 57, "magnetic_order": "antiferromagnetic"}, "notes_on_the_results": {"notes": ["In the calculated order, spins are parallel out to 8.06 Å, and opposed in half of the Mn–Mn pairs at 8.90 Å and in none at 9.01 Å. The real crystal's pattern can be another.", "It isn't an altermagnet, since a translation takes one spin's atoms to the other's, which makes the two spins' bands the same at every k-point. None of the orders that were searched is one."]}}